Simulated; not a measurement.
{"subject": "Segregation of Zn to the (10-12)[1-210] symmetric tilt boundary of Ru (hcp)", "series": ["Guests at the (10-12)[1-210] symmetric tilt boundary of Ru (hcp), in which the guest changes", "Zn at the grain boundaries of Ru (hcp), in which the boundary changes", "Zn at the (10-12)[1-210] symmetric tilt boundary of hcp metals, in which the host changes"], "method": "Plane-wave PAW r²SCAN, at a cutoff of 450 eV, with no spin–orbit coupling, zero-point energy or entropy. The periodic cell has 128 sites and one guest for every 0.69 nm² of the boundary, 8.3 Å from its images. Its size is fixed, and its second boundary, whose atoms are held, is 12.7 Å away. The learned potential PET-MAD proposed forms at the boundary from 21 starts. r²SCAN relaxed 6 of those forms, mostly the likeliest to be lowest. The perfect crystal, in a cell of 96 sites, was searched likewise. The starts had the guest both on sites and in holes, and an atom that it replaces goes to the perfect crystal. A guest beside a vacancy wasn't tried, and a large one may lie lower there. Relaxations ran to 0.015 eV/Å, looser than the program's default, on 6 k-points with a Gaussian smearing of 0.25 eV. Each energy is a single point on 36 k-points, at a smearing of 0.15 eV, with a search for lower electronic states, extrapolated to no smearing. In those the program solves a few k-points and interpolates to the rest, which isn't its default, and the search's trials take a coarser mesh. The other cells' meshes are about as dense. The other methods are such single points on r²SCAN's lowest structures, scaled to their own volume of Ru: PBEsol (360 eV, lengths × 0.9954) and RPBE (360 eV, lengths × 1.0116). Neighbours are an element's atoms up to 1.25 times as far as its nearest. A segregation energy is a form's energy less that of the guest's lowest form in the perfect crystal, so a negative one means that the boundary binds it. Whether the guest would dissolve or precipitate isn't tested.", "known_errors": "In our tests on 14 cases in metals, twice the area moved the lowest segregation energy by 0.04 eV on average (6% of the mean size, and at most 0.20 eV), and the change in the work of separation by 0.05 eV on average (5% of the mean size, and at most 0.39 eV). Harder searches on other potentials found a form over 0.05 eV lower, in the bulk or at the boundary, in none of 40 random cases, and on the faces in 1 of 40.", "lab_check": "This sort missed its lab check, of segregation energies in metals. Differences between guests' enthalpies in one metal were off by 0.43 eV, or 139% of their measured size. The median of three of our higher-energy boundaries stood for a polycrystal. Ours is the lowest site's energy at 0 K, while a measurement is made hot, and averages over many sites.", "clean_boundary": {"method": "r²SCAN", "crystal": "hcp", "disorientation_deg": 84.59, "energy_J_m2": 0.97, "excess_volume_A": 0.09, "work_of_separation_J_m2": 5.69, "roomiest_hole_radius_A": 1.89, "roomiest_hole_radius_in_the_bulk_A": 1.89, "repeat_in_coincidence_cells": 1, "found_by": "A search of 2,447 trials on interatomic potentials, ranked by the learned PET-MAD, varied the grains' slide, the boundary's number of atoms and its repeat, at the crystal's composition. r²SCAN relaxed the lowest candidates, and this is the lowest of those that ended soundly, or the simplest that ties with it."}, "in_the_perfect_crystal": [{"form": "in place of Ru", "r²SCAN": {"site_without_the_guest": {"neighbours": "12 Ru at a mean 2.67 Å", "Voronoi_volume_A3": 13.5}, "guest_to_neighbours_A": {"Ru": [2.67, 2.67, 2.67, 2.67, 2.67, 2.67, 2.72, 2.72, 2.72, 2.72, 2.72, 2.72]}, "guest_Voronoi_volume_A3": 13.8, "largest_move_of_the_host_A": 0.03, "guest_Bader_charge_e": 0.32}}], "at_the_boundary": [{"form": "in place of Ru, on the plane (the tightest site)", "such_places_per_nm2": 5.84, "r²SCAN": {"site_without_the_guest": {"neighbours": "11 Ru at a mean 2.61 Å", "Voronoi_volume_A3": 12.9}, "guest_to_neighbours_A": {"Ru": [2.55, 2.55, 2.55, 2.55, 2.6, 2.6, 2.6, 2.61, 2.67, 2.75, 2.75]}, "guest_Voronoi_volume_A3": 13.0, "largest_move_of_the_host_A": 0.05, "guest_Bader_charge_e": 0.27}}, {"form": "in place of Ru, 1.3 Å from the plane", "such_places_per_nm2": 11.68, "r²SCAN": {"site_without_the_guest": {"neighbours": "12 Ru at a mean 2.68 Å", "Voronoi_volume_A3": 13.6}, "guest_to_neighbours_A": {"Ru": [2.62, 2.62, 2.65, 2.65, 2.69, 2.73, 2.73, 2.73, 2.73, 2.73, 2.73, 2.89]}, "guest_Voronoi_volume_A3": 14.0, "largest_move_of_the_host_A": 0.11, "guest_Bader_charge_e": 0.32}}, {"form": "in place of Ru, 1.9 Å from the plane", "such_places_per_nm2": 11.68, "r²SCAN": {"site_without_the_guest": {"neighbours": "12 Ru at a mean 2.69 Å", "Voronoi_volume_A3": 13.6}, "guest_to_neighbours_A": {"Ru": [2.54, 2.54, 2.59, 2.59, 2.6, 2.71, 2.71, 2.72, 2.72, 2.92, 2.96, 2.96]}, "guest_Voronoi_volume_A3": 13.9, "largest_move_of_the_host_A": 0.07, "guest_Bader_charge_e": 0.31}}, {"form": "in place of Ru, on the plane (the roomiest site)", "such_places_per_nm2": 5.84, "r²SCAN": {"site_without_the_guest": {"neighbours": "13 Ru at a mean 2.79 Å", "Voronoi_volume_A3": 14.8}, "guest_to_neighbours_A": {"Ru": [2.59, 2.69, 2.69, 2.72, 2.72, 2.72, 2.72, 2.94, 2.94, 2.94, 2.95, 2.97, 2.98]}, "guest_Voronoi_volume_A3": 15.2, "largest_move_of_the_host_A": 0.07, "guest_Bader_charge_e": 0.35}}, {"form": "in place of Ru, 2.9 Å from the plane", "such_places_per_nm2": 11.68, "r²SCAN": {"site_without_the_guest": {"neighbours": "12 Ru at a mean 2.68 Å", "Voronoi_volume_A3": 13.6}, "guest_to_neighbours_A": {"Ru": [2.6, 2.6, 2.65, 2.66, 2.66, 2.67, 2.67, 2.73, 2.73, 2.76, 2.76, 3.04]}, "guest_Voronoi_volume_A3": 13.9, "largest_move_of_the_host_A": 0.11, "guest_Bader_charge_e": 0.31}}, {"form": "in place of Ru, 3.4 Å from the plane", "such_places_per_nm2": 11.68, "r²SCAN": {"site_without_the_guest": {"neighbours": "12 Ru at a mean 2.68 Å", "Voronoi_volume_A3": 13.6}, "guest_to_neighbours_A": {"Ru": [2.64, 2.68, 2.69, 2.69, 2.69, 2.69, 2.72, 2.72, 2.73, 2.73, 2.74, 2.74]}, "guest_Voronoi_volume_A3": 14.0, "largest_move_of_the_host_A": 0.06, "guest_Bader_charge_e": 0.34}}], "cohesion": {"method": "The cell is parted at the weakest cut that was found for the clean boundary (others may be as weak) by 13 Å of vacuum, with a dipole correction, and relaxed. The change in the work of separation is the guest's energy on the faces less that in its lowest form at the boundary (Rice and Wang's measure), so a positive one strengthens it and a negative one embrittles it. This is ideal brittle parting, with no plasticity, and it matters only as far as the guest gathers there. r²SCAN relaxed 4 of the potential's forms on the faces.", "lab_check": "This sort passed its lab check, of the sign of a guest's effect on cohesion in metals. Most of those measurements are loose, and the size of the change is unchecked.", "with_the_guest_in_its_lowest_form_on_or_just_under_either_face": {"form": "added, 0.5 Å beyond the outermost plane of a face", "r²SCAN": {"guest_to_neighbours_A": {"Ru": [2.59, 2.59, 2.62, 2.62, 2.7]}, "largest_move_of_the_host_A": 0.04, "guest_Bader_charge_e": 0.22, "change_in_work_function_eV": -0.11, "segregation_energy_eV": -1.72}, "change_in_work_of_separation_eV_per_guest": {"r²SCAN": -1.16, "PBEsol": -1.25, "RPBE": -1.22}, "at_this_coverage": {"r²SCAN": {"J_m2": -0.27, "percent_of_the_clean_work": -4.8}}, "agreement": "The methods agree on the sign. In r²SCAN, PBEsol and RPBE it lowers the work of separation of the boundary. They span 0.09 eV, or 7% of the largest."}, "with_the_guest_left_where_that_cut_finds_it": {"form": "in place of Ru, 0.8 Å beneath the outermost plane of a face, though open to the vacuum", "r²SCAN": {"site_without_the_guest": {"neighbours": "9 Ru at a mean 2.64 Å"}, "guest_to_neighbours_A": {"Ru": [2.63, 2.63, 2.68, 2.72, 2.72, 2.73, 2.73, 2.82, 2.82]}, "largest_move_of_the_host_A": 0.06, "guest_Bader_charge_e": 0.26, "change_in_work_function_eV": -0.06}, "change_in_work_of_separation_eV_per_guest": {"r²SCAN": -0.54, "PBEsol": -0.57, "RPBE": -0.61}, "at_this_coverage": {"r²SCAN": {"J_m2": -0.13, "percent_of_the_clean_work": -2.2}}}}, "structure": {"about": "The lowest form at the boundary, relaxed in r²SCAN, in Å, from the guest outwards. The boundary is normal to z.", "cell": [[5.408, 6.333, 0.0], [-5.408, 6.333, 0.0], [0.0, 0.0, 25.388]], "atoms": "Zn 0.00 0.00 0.00; Ru -1.34 0.96 1.94; Ru 1.34 0.95 -1.94; Ru 1.34 0.96 1.94; Ru -1.34 0.96 -1.94; Ru 1.36 -1.78 -1.32; Ru 1.36 -1.78 1.32; Ru -1.36 -1.78 -1.33; Ru -1.36 -1.78 1.32; Ru 0.00 2.67 0.00; Ru -2.75 0.08 0.00; Ru 2.75 0.08 0.00; Ru 0.00 -0.79 3.41; Ru 0.00 -0.80 -3.42; Ru 0.00 -3.67 0.00; Ru -2.69 2.66 0.00; Ru 2.69 2.66 0.00; Ru 0.00 2.94 -2.90; Ru 0.00 2.94 2.90; Ru 2.70 -0.81 3.43; Ru -2.70 -0.81 3.43; Ru 2.70 -0.81 -3.43; Ru -2.70 -0.81 -3.43; Ru 0.00 -3.37 -2.91; Ru 0.00 -3.37 2.92; Ru 4.07 0.96 -1.96; Ru 4.07 0.96 1.96; Ru -4.07 0.96 1.95; Ru -4.07 0.96 -1.96; Ru 1.35 1.19 4.52; Ru -1.36 1.19 4.52; Ru 1.35 1.19 -4.52; Ru -1.35 1.19 -4.52; Ru -1.35 4.56 1.31; Ru 1.35 4.57 1.31; Ru -1.35 4.57 -1.31; Ru 1.35 4.57 -1.31; Ru 2.71 2.95 -2.90; Ru -2.71 2.95 -2.90; Ru -2.71 2.95 2.90; Ru 2.71 2.95 2.90; Ru 1.35 -2.55 5.02; Ru -1.36 -2.55 5.02; Ru 1.35 -2.55 -5.02; Ru -1.36 -2.55 -5.02; Ru 0.00 -0.54 -6.06; Ru 0.00 -0.54 6.06; Ru 4.05 1.19 4.53; Ru 4.05 1.19 -4.53; Ru -4.06 1.19 -4.53; Ru -4.06 1.19 4.53; Ru 0.00 -6.25 0.00; Ru 1.35 3.78 -5.01; Ru 1.35 3.78 5.01; Ru -1.35 3.78 -5.01; Ru -1.35 3.78 5.01; Ru 0.00 5.53 3.44; Ru 0.00 5.53 -3.45; Ru 2.70 -0.54 -6.07; Ru 2.70 -0.54 6.07; Ru -2.71 -0.54 6.07; Ru -2.71 -0.54 -6.07; Ru 0.00 2.05 6.60; Ru 0.00 2.05 -6.60; Ru 2.70 2.06 6.61; Ru -2.70 2.06 6.61; Ru 2.70 2.06 -6.61; Ru -2.70 2.06 -6.61; Ru 0.00 -4.27 6.61; Ru 0.00 -4.27 -6.62; Ru 1.35 -2.26 7.66; Ru -1.35 -2.26 7.66; Ru 1.35 -2.26 -7.67; Ru -1.35 -2.26 -7.67; Ru 1.35 0.33 8.16; Ru -1.35 0.33 8.16; Ru 1.35 0.33 -8.16; Ru -1.35 0.33 -8.16; Ru 0.00 5.79 -6.07; Ru 0.00 5.79 6.07; Ru 1.35 4.07 7.67; Ru -1.35 4.07 7.67; Ru 1.35 4.07 -7.67; Ru -1.35 4.07 -7.67; Ru 4.05 0.33 8.16; Ru 4.05 0.33 -8.16; Ru -4.06 0.33 8.16; Ru -4.06 0.33 -8.16; Ru 0.00 2.32 -9.24; Ru 0.00 2.32 9.24; Ru 0.00 -1.43 9.77; Ru 0.00 -1.43 -9.77; Ru 2.70 2.32 -9.25; Ru 2.70 2.32 9.25; Ru -2.71 2.32 9.25; Ru -2.71 2.32 -9.25; Ru 0.00 -4.02 -9.25; Ru 0.00 -4.02 9.25; Ru 2.70 -1.43 9.77; Ru -2.71 -1.43 9.77; Ru 2.70 -1.43 -9.77; Ru -2.71 -1.43 -9.77; Ru 1.35 0.56 10.74; Ru -1.35 0.57 10.74; Ru 1.35 0.56 -10.74; Ru -1.35 0.57 -10.74; Ru 0.00 4.90 9.77; Ru 0.00 4.90 -9.77; Ru 4.05 0.56 10.74; Ru 4.05 0.56 -10.74; Ru -4.06 0.56 10.74; Ru -4.06 0.56 -10.74; Ru 1.35 -3.04 11.38; Ru -1.35 -3.04 11.38; Ru 1.35 -3.04 -11.39; Ru -1.35 -3.04 -11.39; Ru 1.35 3.30 11.38; Ru -1.35 3.30 11.38; Ru 1.35 3.30 -11.39; Ru -1.35 3.30 -11.39; Ru 0.00 -1.15 12.69; Ru 0.00 1.44 12.69; Ru 2.70 -1.15 12.69; Ru -2.71 -1.15 12.69; Ru 2.70 1.44 12.69; Ru -2.71 1.44 12.69; Ru 0.00 -4.89 12.69; Ru 0.00 5.19 12.69"}, "run_times": ["relaxations with the learned potential PET-MAD, which propose the guest's sites, 3 runs (96 to 128 atoms): 134 to 211 s each on 16 vCPUs (AMD EPYC, Intel Xeon).", "r²SCAN relaxation, 12 runs (96 to 128 atoms): 79 to 502 s each on 8 vCPUs (AMD EPYC).", "r²SCAN single point, with a search for lower electronic states, in the DFT code, 2 runs (96 atoms): 659 to 870 s each on 8 vCPUs (AMD EPYC).", "PBEsol stresses of the perfect crystal, for its lattice, in the DFT code (2 atoms): 13 s on 16 vCPUs (AMD EPYC).", "PBEsol single point, with a search for lower electronic states, in the DFT code, 2 runs (96 atoms): 295 to 427 s each on 8 vCPUs (AMD EPYC).", "RPBE stresses of the perfect crystal, for its lattice, in the DFT code (2 atoms): 13 s on 16 vCPUs (AMD EPYC).", "RPBE single point, with a search for lower electronic states, in the DFT code, 2 runs (96 atoms): 255 to 439 s each on 8 vCPUs (AMD EPYC).", "r²SCAN single point, with a search for lower electronic states, in the DFT code (128 atoms): 493 s on 16 vCPUs (AMD EPYC).", "r²SCAN single point, with a search for lower electronic states, in the DFT code, 3 runs (128 atoms): 40 to 43 s each on one H100.", "r²SCAN single point, with a search for lower electronic states, in the DFT code, 6 runs (128 to 129 atoms): 39 to 75 s each on one H200.", "PBEsol single point, with a search for lower electronic states, in the DFT code, 4 runs (128 atoms): 19 to 29 s each on one H200.", "RPBE single point, with a search for lower electronic states, in the DFT code, 5 runs (128 to 129 atoms): 20 to 70 s each on one H200.", "r²SCAN relaxation (129 atoms): 18 s on one H100.", "r²SCAN relaxation, 4 runs (128 to 129 atoms): 13 to 15 s each on one H200.", "PBEsol single point, with a search for lower electronic states, in the DFT code (129 atoms): 32 s on one H100."]}